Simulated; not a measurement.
{"title": "Native point defects in Zr3Al", "crystal": {"formula": "Zr3Al", "structure": "L12", "space group": "Pm-3m (221)", "r²SCAN conventional cell's edges in Å, and its angles": [4.377, 4.377, 4.377, 90.0, 90.0, 90.0]}, "method": "Plane-wave PAW DFT in our DFT code, in a periodic cell of 108 sites, at the perfect crystal's lattice at 0 K, with no spin–orbit coupling or zero-point energy. The learned potential PET-MAD proposed the starting structures, and gives none of the values. Structures and vibrations are r²SCAN's, without spin, with 0.25 eV of Gaussian smearing and k-points about 0.24 Å⁻¹ apart. Energies are single points on an interpolated mesh that is three times as fine, extrapolated from 0.15 eV of smearing to none, each with a search for lower electronic and magnetic states at 0.34 Å⁻¹. PBEsol and RPBE take those structures, scaled to their own volumes of the crystal. The smooth cutoff's middle is 360 eV in r²SCAN and 360 eV in the others. Each energy is corrected to zero pressure, by r²SCAN's stress and bulk modulus.", "lab_check": "This method missed its lab check. The main method differed from the measured values of 12 energies of vacancies' formation and migration by 12% on average; 5 elements' activation energies of self-diffusion by 3% on average; 5 elements' diffusion coefficients at high temperatures by a factor of 6.9 on average (all too low); 7 tracers' activation energies in compounds by 27% on average (5 too high); and 4 tracers' diffusion coefficients in compounds by a factor of 110 on average (all too low). Those are in Al, Co, Cu, Mo, MoSi2, Ni2Si, Ni3Al, NiAl, TiAl and W, and we found no firm value for Ru, Rh or Ir. Only the compounds' tracers were outside our limits. Compounds were taken as exactly stoichiometric, though a slight excess of one element can move their energies by more than these misses.", "our_tests": "In r²SCAN, in five or six crystals of high symmetry, cells of over twice the size moved 24 single defects' formation energies by 2% on average (0.13 eV at most), and 10 vacancies' barriers by 2% (0.08 eV). One of those cells' 9 searches for an interstitial missed its lowest form, by 0.2 eV. Denser k-points moved such energies by under 1% on average, and prefactors by up to threefold. A second search, on another potential, repeated 20 of 20 defects' barriers, and VASP's single points differed on 13 by under 1% on average (0.04 eV at most). A search can still miss a lower form or route. ", "about": "Defects are dilute and in equilibrium, which a real film may be far from at 400 °C or less. All methods take their entropies from r²SCAN's classical harmonic vibrations, with any under 1.0 THz raised to that, and with an even thermal expansion to first order. Electrons' and spins' entropies are left out. A compound's formation energies are effective ones: the slope of the Arrhenius plot of a defect's number at 300 °C, at a fixed composition, which is about zero for the defect that holds an excess. An excess of either element is held in solution, though a real crystal may shed it as another phase. Lengths are in Å, volumes in Å³, charges in e and moments in μB. Bader charges are rough, and are left out where the program found their basins unstable.", "search": "Each unlike site's vacancy or antisite was shaken, and an extra atom was tried in the holes and as dumbbells. DFT relaxed the lowest few of each. A compound's vacancy may fall lower by taking in an atom of the other element, which isn't sought here.", "supercell": [[13.1323, 0.0, 0.0], [0.0, 13.1323, 0.0], [0.0, 0.0, 13.1323]], "perfect crystal, in r²SCAN": {"Al": {"mean Bader charge": -1.25, "mean Bader volume": 24.4}, "Zr": {"mean Bader charge": 0.42, "mean Bader volume": 19.8}}, "sets of far-apart defects that keep the composition, eV": {"the vacancies of one formula unit": {"r²SCAN": 8.85, "PBEsol": 8.73, "RPBE": 8.03}, "one antisite of each kind": {"r²SCAN": 1.72, "PBEsol": 1.76, "RPBE": 1.58}, "Al's vacancy and interstitial": {"r²SCAN": 6.24, "PBEsol": 6.29, "RPBE": 5.83}}, "defects": [{"defect": "Al vacancy", "stoichiometric": {"effective formation energy, eV": {"r²SCAN": 2.39, "PBEsol": 2.26, "RPBE": 2.15}, "log10 of its share of the sites at 400 °C": {"r²SCAN": -18.2, "PBEsol": -17.3, "RPBE": -16.4}}, "0.2 at.% more Al": {"effective formation energy, eV": {"r²SCAN": 3.04, "PBEsol": 2.92, "RPBE": 2.74}, "log10 of its share of the sites at 400 °C": {"r²SCAN": -20.5, "PBEsol": -19.6, "RPBE": -18.2}}, "0.2 at.% more Zr": {"effective formation energy, eV": {"r²SCAN": 1.75, "PBEsol": 1.6, "RPBE": 1.55}, "log10 of its share of the sites at 400 °C": {"r²SCAN": -16.0, "PBEsol": -14.9, "RPBE": -14.6}}, "r²SCAN relaxation volume": -2.2, "in r²SCAN": {"parts": [{"part": "Al vacancy", "neighbours": {"Zr": "12 at 3.13"}, "neighbours in the perfect cell": {"Zr": "12 at 3.10"}, "neighbours' mean Bader charges": {"Zr": 0.34}}]}, "structure": {"elements, in order": "Al26Zr81", "positions": [[0.0001, -0.0001, 4.3399], [0.0, 0.0, 8.7922], [0.0, 4.3399, 0.0], [0.0001, 4.3732, 4.3731], [0.0001, 4.373, 8.7592], [0.0, 8.7923, -0.0001], [0.0, 8.7594, 4.3729], [0.0, 8.7593, 8.7594], [4.34, 0.0, -0.0001], [4.3731, 0.0, 4.3728], [4.3729, 0.0, 8.7594], [4.373, 4.3729, 0.0], [4.3745, 4.3749, 4.3747], [4.3746, 4.3747, 8.7576], [4.3731, 8.7594, -0.0001], [4.3747, 8.7577, 4.3747], [4.3748, 8.7576, 8.7577], [8.7926, 0.0001, 0.0002], [8.7592, 0.0, 4.3731], [8.7593, -0.0001, 8.7594], [8.7592, 4.3731, 0.0001], [8.7577, 4.3748, 4.3747], [8.7577, 4.3746, 8.7577], [8.7595, 8.7593, 0.0], [8.7577, 8.7577, 4.3748], [8.7576, 8.7576, 8.7577], [0.0004, 2.2162, 2.2165], [2.2162, 2.2157, 0.0], [2.2164, -0.0003, 2.2163], [0.0003, 2.1778, 6.5663], [2.1876, 2.1878, 4.3785], [2.1781, -0.0005, 6.5661], [-0.0004, 2.2162, 10.9159], [2.1879, 2.1879, 8.7537], [2.216, 0.0006, 10.9165], [0.0002, 6.5664, 2.1777], [2.1779, 6.5665, 0.0], [2.1876, 4.3786, 2.1879], [0.0002, 6.5663, 6.5664], [2.1888, 6.5663, 4.377], [2.1888, 4.3774, 6.5662], [-0.0001, 6.5663, 10.9545], [2.1889, 6.5661, 8.7552], [2.1877, 4.3782, 10.9445], [-0.0005, 10.9161, 2.2157], [2.2159, 10.9164, -0.0001], [2.1879, 8.7542, 2.1876], [-0.0002, 10.9544, 6.5664], [2.1876, 10.9444, 4.3783], [2.1888, 8.7556, 6.5662], [0.0004, 10.9163, 10.9164], [2.1879, 10.9445, 8.754], [2.1879, 8.7535, 10.9447], [4.3784, 2.1877, 2.188], [6.5662, 2.1783, 0.0005], [6.5661, -0.0004, 2.1783], [4.3768, 2.1889, 6.5661], [6.5659, 2.1889, 4.3769], [6.5661, -0.0001, 6.566], [4.3788, 2.1879, 10.9446], [6.5661, 2.1886, 8.7549], [6.5662, 0.0003, 10.9545], [4.377, 6.5662, 2.1888], [6.5661, 6.566, -0.0003], [6.5661, 4.3774, 2.1889], [4.3765, 6.5663, 6.5663], [6.5661, 6.5663, 4.3765], [6.566, 4.3765, 6.5663], [4.377, 6.566, 10.9435], [6.5661, 6.5662, 8.7561], [6.5661, 4.3767, 10.9436], [4.3787, 10.9444, 2.1881], [6.566, 10.9543, -0.0001], [6.5662, 8.7553, 2.1887], [4.3771, 10.9436, 6.5663], [6.5663, 10.9434, 4.3771], [6.5661, 8.7558, 6.5664], [4.3785, 10.9444, 10.9444], [6.5663, 10.9437, 8.7554], [6.5662, 8.7552, 10.9437], [8.7535, 2.1879, 2.188], [10.9155, 2.2166, -0.0001], [10.9158, 0.0006, 2.2168], [8.7552, 2.1887, 6.5662], [10.9448, 2.1878, 4.3786], [10.9542, 0.0002, 6.5662], [8.7539, 2.1881, 10.9447], [10.9445, 2.1877, 8.7538], [10.916, -0.0006, 10.9159], [8.7552, 6.5663, 2.1889], [10.9544, 6.5659, 0.0], [10.9447, 4.3783, 2.1877], [8.7557, 6.5662, 6.5663], [10.9435, 6.5662, 4.3772], [10.9436, 4.377, 6.5662], [8.7555, 6.5661, 10.9436], [10.9434, 6.5661, 8.7552], [10.9446, 4.3786, 10.9448], [8.7542, 10.9447, 2.188], [10.9167, 10.9166, 0.0001], [10.9444, 8.7534, 2.1878], [8.7554, 10.9433, 6.5662], [10.9445, 10.9444, 4.3785], [10.9434, 8.7549, 6.5662], [8.7536, 10.9447, 10.9447], [10.9443, 10.9446, 8.7537], [10.9443, 8.7542, 10.9445]]}}, {"defect": "Zr vacancy", "stoichiometric": {"effective formation energy, eV": {"r²SCAN": 2.15, "PBEsol": 2.16, "RPBE": 1.96}, "log10 of its share of the sites at 400 °C": {"r²SCAN": -15.4, "PBEsol": -15.4, "RPBE": -14.0}}, "0.2 at.% more Al": {"effective formation energy, eV": {"r²SCAN": 1.94, "PBEsol": 1.94, "RPBE": 1.76}, "log10 of its share of the sites at 400 °C": {"r²SCAN": -14.7, "PBEsol": -14.7, "RPBE": -13.4}}, "0.2 at.% more Zr": {"effective formation energy, eV": {"r²SCAN": 2.37, "PBEsol": 2.38, "RPBE": 2.16}, "log10 of its share of the sites at 400 °C": {"r²SCAN": -16.1, "PBEsol": -16.2, "RPBE": -14.6}}, "r²SCAN relaxation volume": -9.1, "in r²SCAN": {"parts": [{"part": "Zr vacancy", "neighbours": {"Zr": "8 at 3.01", "Al": "4 at 3.15"}, "neighbours in the perfect cell": {"Al": "4 at 3.10", "Zr": "8 at 3.10"}, "neighbours' mean Bader charges": {"Zr": 0.45, "Al": -1.31}}]}, "structure": {"elements, in order": "Al27Zr80", "positions": [[0.0, -0.0352, -0.0352], [0.0001, -0.0352, 4.4126], [0.0, -0.0136, 8.7549], [0.0001, 4.4126, -0.0352], [0.0, 4.4126, 4.4125], [0.0, 4.391, 8.7548], [0.0, 8.7549, -0.0136], [0.0001, 8.7549, 4.391], [0.0, 8.7549, 8.7548], [4.341, 0.0152, 0.0152], [4.341, 0.0152, 4.3622], [4.3759, 0.0061, 8.7548], [4.341, 4.3622, 0.0151], [4.341, 4.3623, 4.3622], [4.376, 4.3714, 8.7548], [4.376, 8.7549, 0.006], [4.376, 8.7549, 4.3713], [4.3872, 8.7549, 8.7549], [8.7914, 0.0152, 0.0151], [8.7914, 0.0152, 4.3622], [8.7565, 0.0061, 8.7548], [8.7914, 4.3623, 0.0152], [8.7915, 4.3622, 4.3621], [8.7565, 4.3714, 8.7549], [8.7565, 8.7549, 0.006], [8.7564, 8.7549, 4.3714], [8.7452, 8.7549, 8.7548], [2.1094, 2.1887, 0.037], [2.1095, 0.037, 2.1887], [-0.0001, 2.1887, 6.6024], [2.1095, 2.1888, 4.3405], [2.1784, 0.0024, 6.56], [0.0001, 2.1886, 10.9072], [2.1876, 2.1887, 8.7548], [2.1784, 0.0024, 10.9497], [-0.0001, 6.6024, 2.1886], [2.1785, 6.56, 0.0023], [2.1094, 4.3406, 2.1887], [0.0, 6.5926, 6.5926], [2.1785, 6.56, 4.3751], [2.1784, 4.375, 6.5599], [0.0001, 6.5926, 10.9171], [2.2027, 6.5647, 8.7548], [2.1784, 4.375, 10.9497], [0.0001, 10.9072, 2.1887], [2.1784, 10.9497, 0.0025], [2.1876, 8.7547, 2.1887], [0.0001, 10.9172, 6.5926], [2.1784, 10.9497, 4.3748], [2.2027, 8.7549, 6.5646], [-0.0001, 10.9172, 10.9171], [2.2027, 10.9451, 8.7549], [2.2027, 8.755, 10.9451], [4.3543, 2.1888, 2.1887], [6.5663, 2.1887, 0.0039], [6.5663, 0.0039, 2.1887], [4.3489, 2.1887, 6.551], [6.5662, 2.1887, 4.3734], [6.5662, 0.0121, 6.5563], [4.3488, 2.1887, 10.9587], [6.5662, 2.1887, 8.7548], [6.5662, 0.012, 10.9534], [4.3489, 6.551, 2.1887], [6.5663, 6.5563, 0.0121], [6.5661, 4.3735, 2.1887], [4.3822, 6.5565, 6.5565], [6.5663, 6.5563, 4.3653], [6.5663, 4.3654, 6.5563], [4.3821, 6.5565, 10.9532], [6.5662, 6.5557, 8.7548], [6.5662, 4.3655, 10.9534], [4.3489, 10.9587, 2.1887], [6.5662, 10.9534, 0.0118], [6.5663, 8.755, 2.1887], [4.382, 10.9532, 6.5565], [6.5662, 10.9534, 4.3655], [6.5662, 8.7549, 6.5557], [4.3822, 10.9532, 10.9532], [6.5662, 10.954, 8.7548], [6.5662, 8.7549, 10.9539], [8.7781, 2.1887, 2.1887], [11.0228, 2.1887, 0.0368], [11.0228, 0.037, 2.1887], [8.7836, 2.1888, 6.551], [11.023, 2.1887, 4.3404], [10.954, 0.0024, 6.56], [8.7835, 2.1888, 10.9587], [10.9448, 2.1887, 8.7549], [10.954, 0.0025, 10.9497], [8.7836, 6.5511, 2.1887], [10.9539, 6.56, 0.0023], [11.0232, 4.3404, 2.1886], [8.7502, 6.5565, 6.5564], [10.9539, 6.5601, 4.375], [10.954, 4.3751, 6.56], [8.7502, 6.5564, 10.9532], [10.9297, 6.5647, 8.7549], [10.954, 4.375, 10.9497], [8.7835, 10.9588, 2.1887], [10.9541, 10.9498, 0.0025], [10.9448, 8.7549, 2.1887], [8.7502, 10.9532, 6.5565], [10.9541, 10.9497, 4.3749], [10.9297, 8.7549, 6.5646], [8.7504, 10.9532, 10.9531], [10.9297, 10.9451, 8.7548], [10.9297, 8.7548, 10.945]]}}, {"defect": "Al on Zr's site", "stoichiometric": {"effective formation energy, eV": {"r²SCAN": 0.86, "PBEsol": 0.88, "RPBE": 0.79}, "log10 of its share of the sites at 400 °C": {"r²SCAN": -5.7, "PBEsol": -5.8, "RPBE": -5.2}}, "0.2 at.% more Al": {"effective formation energy, eV": {"r²SCAN": 0.0, "PBEsol": 0.0, "RPBE": 0.0}, "log10 of its share of the sites at 400 °C": {"r²SCAN": -2.7, "PBEsol": -2.7, "RPBE": -2.7}}, "0.2 at.% more Zr": {"effective formation energy, eV": {"r²SCAN": 1.72, "PBEsol": 1.76, "RPBE": 1.58}, "log10 of its share of the sites at 400 °C": {"r²SCAN": -8.6, "PBEsol": -9.0, "RPBE": -7.6}}, "r²SCAN relaxation volume": -6.2, "in r²SCAN": {"parts": [{"part": "Al on Zr's site", "neighbours": {"Zr": "8 at 3.03", "Al": "4 at 3.09"}, "Bader charge": -0.65, "Bader volume": 21.0}]}, "structure": {"elements, in order": "Al28Zr80", "positions": [[0.0, 0.0014, 0.0013], [-0.0004, 0.0025, 4.3754], [0.0, -0.0142, 8.7547], [0.0, 4.3743, 0.003], [-0.0004, 4.3747, 4.3749], [0.0001, 4.3917, 8.755], [-0.0001, 8.7548, -0.0139], [0.0001, 8.7549, 4.3917], [0.0001, 8.7549, 8.7548], [4.3602, 0.0083, 0.0082], [4.36, 0.0084, 4.369], [4.3718, 0.0058, 8.7546], [4.3599, 4.369, 0.0087], [4.3597, 4.369, 4.369], [4.3717, 4.3716, 8.7548], [4.3717, 8.7549, 0.0058], [4.3717, 8.7548, 4.3715], [4.3866, 8.7548, 8.755], [8.7725, 0.0081, 0.0081], [8.7723, 0.0083, 4.3696], [8.7605, 0.0058, 8.755], [8.7726, 4.3694, 0.0085], [8.7724, 4.3691, 4.3692], [8.7606, 4.3718, 8.755], [8.7606, 8.7548, 0.006], [8.7604, 8.7549, 4.3718], [8.7456, 8.7547, 8.755], [-0.0004, 2.1876, 2.1883], [2.14, 2.1885, 0.047], [2.14, 0.0472, 2.1889], [0.0001, 2.1885, 6.6189], [2.1399, 2.189, 4.3305], [2.1711, 0.0031, 6.5545], [0.0, 2.1886, 10.8909], [2.1868, 2.1887, 8.755], [2.171, 0.0034, 10.9551], [-0.0001, 6.6184, 2.1886], [2.1707, 6.5543, 0.0033], [2.1393, 4.3302, 2.1887], [0.0001, 6.5839, 6.5842], [2.1707, 6.5546, 4.3742], [2.1707, 4.3743, 6.5545], [0.0001, 6.5837, 10.9259], [2.1993, 6.5637, 8.7549], [2.1707, 4.3739, 10.9553], [0.0, 10.8915, 2.1889], [2.1709, 10.9551, 0.0032], [2.1869, 8.7549, 2.1886], [0.0002, 10.9259, 6.5839], [2.171, 10.9551, 4.374], [2.1992, 8.7549, 6.5637], [-0.0003, 10.9258, 10.9259], [2.1994, 10.9463, 8.7549], [2.1991, 8.7548, 10.9463], [4.4107, 2.1886, 2.1891], [6.5665, 2.1888, -0.0119], [6.5666, -0.0117, 2.1886], [4.3494, 2.1891, 6.5535], [6.5667, 2.1888, 4.3894], [6.5662, 0.0098, 6.5623], [4.3495, 2.1887, 10.9563], [6.5659, 2.1888, 8.7548], [6.5662, 0.0097, 10.9476], [4.3492, 6.5533, 2.1889], [6.5661, 6.5621, 0.0099], [6.5666, 4.3894, 2.189], [4.3803, 6.5591, 6.5593], [6.566, 6.5622, 4.3676], [6.5662, 4.3676, 6.562], [4.3803, 6.5592, 10.9505], [6.5662, 6.5558, 8.7549], [6.5662, 4.3678, 10.9474], [4.3496, 10.9564, 2.1885], [6.5661, 10.9477, 0.0098], [6.5661, 8.7547, 2.1885], [4.3803, 10.9503, 6.5592], [6.5663, 10.9476, 4.3675], [6.5662, 8.7549, 6.5558], [4.3803, 10.9503, 10.9505], [6.5662, 10.9539, 8.755], [6.5661, 8.7549, 10.9542], [8.7224, 2.1886, 2.1885], [10.9919, 2.1886, 0.0466], [10.9923, 0.0467, 2.1886], [8.783, 2.1888, 6.5538], [10.9927, 2.1885, 4.3304], [10.9615, 0.0035, 6.5544], [8.7829, 2.1889, 10.9563], [10.9459, 2.1889, 8.7548], [10.9613, 0.0034, 10.955], [8.783, 6.5535, 2.189], [10.9615, 6.5543, 0.0033], [10.9927, 4.3304, 2.1883], [8.7519, 6.5594, 6.5594], [10.9616, 6.5546, 4.3744], [10.9616, 4.3742, 6.5545], [8.7517, 6.5594, 10.9505], [10.9329, 6.5636, 8.7549], [10.9617, 4.3742, 10.9552], [8.7828, 10.9563, 2.1889], [10.9614, 10.955, 0.0035], [10.9458, 8.755, 2.189], [8.7517, 10.9503, 6.5595], [10.9614, 10.9552, 4.3744], [10.9331, 8.7548, 6.5636], [8.752, 10.9503, 10.9504], [10.933, 10.946, 8.7547], [10.9333, 8.7548, 10.9461]]}}, {"defect": "Zr on Al's site", "stoichiometric": {"effective formation energy, eV": {"r²SCAN": 0.86, "PBEsol": 0.88, "RPBE": 0.79}, "log10 of its share of the sites at 400 °C": {"r²SCAN": -5.7, "PBEsol": -5.8, "RPBE": -5.2}}, "0.2 at.% more Al": {"effective formation energy, eV": {"r²SCAN": 1.72, "PBEsol": 1.76, "RPBE": 1.58}, "log10 of its share of the sites at 400 °C": {"r²SCAN": -8.6, "PBEsol": -9.0, "RPBE": -7.6}}, "0.2 at.% more Zr": {"effective formation energy, eV": {"r²SCAN": 0.0, "PBEsol": 0.0, "RPBE": 0.0}, "log10 of its share of the sites at 400 °C": {"r²SCAN": -2.7, "PBEsol": -2.7, "RPBE": -2.7}}, "r²SCAN relaxation volume": 11.8, "in r²SCAN": {"parts": [{"part": "Zr on Al's site", "neighbours": {"Zr": "12 at 3.15"}}]}, "structure": {"elements, in order": "Al26Zr82", "positions": [[0.0, 0.0, 4.3615], [0.0, -0.0001, 8.7704], [0.0, 4.3603, 0.0], [0.0001, 4.3862, 4.3862], [0.0001, 4.3862, 8.7461], [0.0001, 8.7695, -0.0001], [-0.0001, 8.7463, 4.386], [0.0, 8.7463, 8.7463], [4.3624, 0.0001, -0.0001], [4.3859, 0.0, 4.3859], [4.386, 0.0001, 8.7462], [4.3861, 4.386, -0.0001], [4.3808, 4.3809, 4.3807], [4.3809, 4.3807, 8.7515], [4.3858, 8.7465, -0.0002], [4.3808, 8.7516, 4.3807], [4.3809, 8.7516, 8.7515], [8.7705, -0.0001, 0.0002], [8.7464, 0.0001, 4.386], [8.7464, 0.0001, 8.7463], [8.7467, 4.3858, 0.0001], [8.7515, 4.3808, 4.3807], [8.7516, 4.3807, 8.7516], [8.7465, 8.7462, -0.0001], [8.7516, 8.7517, 4.3806], [8.7516, 8.7517, 8.7516], [0.0002, 2.2297, 2.2305], [2.2303, 2.2288, -0.0001], [2.2296, 0.0002, 2.2292], [0.0004, 2.1886, 6.5662], [2.1974, 2.1977, 4.3926], [2.1883, -0.0004, 6.566], [-0.0001, 2.2294, 10.9018], [2.1974, 2.1976, 8.7397], [2.2295, 0.0005, 10.9032], [0.0001, 6.5659, 2.1883], [2.1883, 6.5662, -0.0002], [2.1977, 4.3926, 2.1979], [0.0, 6.566, 6.5663], [2.1923, 6.5661, 4.3838], [2.1923, 4.3842, 6.5662], [0.0, 6.5659, 10.944], [2.1925, 6.566, 8.7486], [2.1979, 4.3923, 10.9344], [-0.0003, 10.9024, 2.2291], [2.2289, 10.9031, 0.0], [2.1973, 8.7397, 2.1972], [-0.0004, 10.9442, 6.5663], [2.1976, 10.9347, 4.3925], [2.1922, 8.7489, 6.5663], [0.0003, 10.9027, 10.9032], [2.1975, 10.9348, 8.7397], [2.1973, 8.7396, 10.9349], [4.3925, 2.1972, 2.1975], [6.5665, 2.189, 0.0005], [6.5662, -0.0004, 2.1888], [4.3834, 2.1923, 6.566], [6.5659, 2.192, 4.3835], [6.5663, 0.0004, 6.5659], [4.393, 2.1972, 10.9352], [6.5661, 2.192, 8.7484], [6.5664, 0.0002, 10.944], [4.3836, 6.5663, 2.192], [6.5663, 6.5658, -0.0002], [6.5662, 4.3842, 2.192], [4.3815, 6.5663, 6.5663], [6.5662, 6.5663, 4.3811], [6.566, 4.381, 6.5661], [4.3837, 6.5662, 10.94], [6.5662, 6.5662, 8.7513], [6.5663, 4.3837, 10.9403], [4.3926, 10.9349, 2.1976], [6.5661, 10.944, -0.0003], [6.5662, 8.7489, 2.192], [4.3839, 10.9401, 6.5662], [6.5664, 10.9403, 4.384], [6.5662, 8.7511, 6.5661], [4.3925, 10.9349, 10.9347], [6.5663, 10.9403, 8.7485], [6.5662, 8.7487, 10.9402], [8.7397, 2.1975, 2.1974], [10.9023, 2.2292, 0.0], [10.9027, 0.0004, 2.2295], [8.7487, 2.1922, 6.5661], [10.9351, 2.1975, 4.3928], [10.9438, 0.0, 6.5661], [8.74, 2.1977, 10.9352], [10.9352, 2.1974, 8.7396], [10.9029, -0.0004, 10.9029], [8.7486, 6.5661, 2.1921], [10.9441, 6.5653, 0.0], [10.9347, 4.3923, 2.1977], [8.7508, 6.5664, 6.5663], [10.9401, 6.5664, 4.3838], [10.9403, 4.3841, 6.566], [8.7488, 6.566, 10.9401], [10.94, 6.5663, 8.7485], [10.9347, 4.3925, 10.9349], [8.7398, 10.9351, 2.1976], [10.9034, 10.903, 0.0002], [10.935, 8.7394, 2.1974], [8.7488, 10.94, 6.5661], [10.9345, 10.9347, 4.3923], [10.94, 8.7485, 6.5662], [8.7395, 10.9351, 10.9348], [10.9346, 10.935, 8.7399], [10.935, 8.7399, 10.9348], [0.0, -0.001, -0.0002]]}}, {"defect": "Al interstitial", "stoichiometric": {"effective formation energy, eV": {"r²SCAN": 3.84, "PBEsol": 4.03, "RPBE": 3.68}, "log10 of its share of the sites at 400 °C": {"r²SCAN": -25.0, "PBEsol": -26.4, "RPBE": -23.8}}, "0.2 at.% more Al": {"effective formation energy, eV": {"r²SCAN": 3.2, "PBEsol": 3.37, "RPBE": 3.09}, "log10 of its share of the sites at 400 °C": {"r²SCAN": -22.8, "PBEsol": -24.1, "RPBE": -21.9}}, "0.2 at.% more Zr": {"effective formation energy, eV": {"r²SCAN": 4.49, "PBEsol": 4.7, "RPBE": 4.28}, "log10 of its share of the sites at 400 °C": {"r²SCAN": -27.2, "PBEsol": -28.7, "RPBE": -25.6}}, "r²SCAN relaxation volume": 25.1, "in r²SCAN": {"parts": [{"part": "Al interstitial", "neighbours": {"Al": "1 at 2.40, 1 at 2.61", "Zr": "4 at 2.62"}, "Bader charge": -1.58, "Bader volume": 22.8}], "other atoms far off any site, with that distance": [["Al", 0.66]]}, "structure": {"elements, in order": "Al28Zr81", "positions": [[-0.0186, 0.0, 4.3931], [-0.0185, 0.0, 8.7389], [-0.0185, 4.3932, 0.0], [-0.0105, 4.3637, 4.3637], [-0.0105, 4.3637, 8.7685], [-0.0186, 8.739, 0.0], [-0.0105, 8.7685, 4.3637], [-0.0105, 8.7685, 8.7685], [4.3478, 0.0, -0.0003], [4.452, -0.0001, 4.4502], [4.4521, -0.0001, 8.6818], [4.452, 4.4503, 0.0], [4.3894, 4.3945, 4.3945], [4.3895, 4.3945, 8.7377], [4.452, 8.6819, 0.0], [4.3894, 8.7377, 4.3945], [4.3895, 8.7377, 8.7377], [8.7181, 0.0, -0.0001], [8.7305, 0.0, 4.3985], [8.7305, 0.0, 8.7336], [8.7305, 4.3985, 0.0], [8.7699, 4.3857, 4.3857], [8.7699, 4.3857, 8.7465], [8.7305, 8.7337, 0.0], [8.7699, 8.7466, 4.3857], [8.7699, 8.7465, 8.7466], [1.7389, -0.0001, -0.0003], [-0.6579, 0.0, -0.0001], [0.0738, 2.0868, 2.0867], [2.3107, 2.5553, -0.0003], [2.3106, -0.0001, 2.5552], [-0.0351, 2.1865, 6.5661], [2.1833, 2.2315, 4.4374], [2.2099, 0.0, 6.5661], [0.0737, 2.0867, 11.0455], [2.1834, 2.2317, 8.6948], [2.3108, 0.0, 10.5766], [-0.0351, 6.5661, 2.1866], [2.2099, 6.5661, 0.0001], [2.1834, 4.4374, 2.2316], [0.0045, 6.5661, 6.5661], [2.1706, 6.5662, 4.3847], [2.1706, 4.3847, 6.5662], [-0.0351, 6.5661, 10.9458], [2.1706, 6.5661, 8.7477], [2.1833, 4.4374, 10.9007], [0.0738, 11.0454, 2.0867], [2.3107, 10.5767, -0.0003], [2.1834, 8.6949, 2.2316], [-0.0351, 10.9457, 6.5662], [2.1833, 10.9008, 4.4374], [2.1706, 8.7476, 6.5662], [0.0738, 11.0456, 11.0455], [2.1834, 10.9006, 8.6948], [2.1833, 8.6947, 10.9007], [4.3714, 2.2342, 2.2341], [6.5362, 2.1868, -0.0001], [6.5362, 0.0, 2.1867], [4.4167, 2.2147, 6.5662], [6.5778, 2.2137, 4.3922], [6.5853, 0.0, 6.566], [4.3715, 2.2342, 10.8979], [6.5778, 2.2136, 8.7399], [6.5363, 0.0, 10.9453], [4.4168, 6.5661, 2.2147], [6.5853, 6.5661, -0.0001], [6.5778, 4.3923, 2.2136], [4.3664, 6.5661, 6.5661], [6.5874, 6.5661, 4.398], [6.5874, 4.3979, 6.5661], [4.4167, 6.5661, 10.9175], [6.5874, 6.5661, 8.7344], [6.5778, 4.3922, 10.9186], [4.3715, 10.8981, 2.2341], [6.5362, 10.9454, -0.0001], [6.5778, 8.7399, 2.2136], [4.4168, 10.9175, 6.5662], [6.5778, 10.9186, 4.3922], [6.5874, 8.7343, 6.5661], [4.3715, 10.898, 10.898], [6.5778, 10.9187, 8.7399], [6.5778, 8.74, 10.9186], [8.7095, 2.1968, 2.1968], [10.8292, 2.2715, 0.0], [10.8292, 0.0, 2.2714], [8.7687, 2.203, 6.566], [10.9488, 2.193, 4.3609], [10.9281, 0.0, 6.566], [8.7096, 2.1968, 10.9355], [10.9488, 2.1929, 8.7712], [10.8292, -0.0001, 10.8607], [8.7687, 6.5661, 2.203], [10.9281, 6.5661, 0.0], [10.9488, 4.3609, 2.193], [8.7823, 6.5661, 6.5662], [10.9537, 6.5661, 4.3791], [10.9538, 4.3791, 6.5661], [8.7687, 6.5661, 10.9292], [10.9538, 6.5661, 8.7532], [10.9488, 4.3609, 10.9393], [8.7095, 10.9355, 2.1968], [10.8291, 10.8608, 0.0], [10.9488, 8.7713, 2.193], [8.7687, 10.9292, 6.566], [10.9488, 10.9392, 4.3609], [10.9538, 8.7532, 6.5662], [8.7096, 10.9355, 10.9354], [10.9488, 10.9393, 8.7713], [10.9488, 8.7713, 10.9393]]}}, {"defect": "Zr on Al's site and Al interstitial, which the Zr interstitial can turn into", "stoichiometric": {"effective formation energy, eV": {"r²SCAN": 4.19, "PBEsol": 4.35, "RPBE": 3.95}, "log10 of its share of the sites at 400 °C": {"r²SCAN": -26.3, "PBEsol": -27.6, "RPBE": -24.5}}, "0.2 at.% more Al": {"effective formation energy, eV": {"r²SCAN": 4.4, "PBEsol": 4.57, "RPBE": 4.14}, "log10 of its share of the sites at 400 °C": {"r²SCAN": -27.1, "PBEsol": -28.4, "RPBE": -25.2}}, "0.2 at.% more Zr": {"effective formation energy, eV": {"r²SCAN": 3.97, "PBEsol": 4.13, "RPBE": 3.75}, "log10 of its share of the sites at 400 °C": {"r²SCAN": -25.6, "PBEsol": -26.8, "RPBE": -23.9}}, "r²SCAN relaxation volume": 35.9, "in r²SCAN": {"parts": [{"part": "Zr on Al's site", "neighbours": {"Al": "1 at 2.94", "Zr": "4 at 3.17, 8 at 3.20"}}, {"part": "Al interstitial", "neighbours": {"Al": "1 at 2.38", "Zr": "4 at 2.67, 1 at 2.94, 4 at 3.20"}}], "dumbbell": "Al and Al share Al's site, 2.38 Å apart along about ⟨100⟩.", "the parts' distances from each other, from an antisite's lattice site": [3.03], "other atoms far off any site, with that distance": [["Al", 1.03]]}, "structure": {"elements, in order": "Al27Zr82", "positions": [[-0.0142, -0.0172, -0.0173], [0.0414, -0.0582, 4.3774], [-0.0142, -0.0172, 8.772], [0.0414, 4.3774, -0.0582], [-0.0141, 4.3774, 4.3774], [0.0414, 4.3774, 8.813], [-0.0142, 8.772, -0.0173], [0.0414, 8.813, 4.3774], [-0.0142, 8.772, 8.772], [4.379, -0.0272, -0.0273], [4.3107, -0.0589, 4.3774], [4.379, -0.0272, 8.782], [4.3106, 4.3774, -0.059], [7.4059, 4.3774, 4.3772], [4.3107, 4.3774, 8.8137], [4.3791, 8.7821, -0.0273], [4.3106, 8.8138, 4.3774], [4.379, 8.7821, 8.782], [8.7606, 0.0149, 0.0149], [8.7671, -0.0125, 4.3773], [8.7606, 0.0149, 8.7398], [8.7671, 4.3774, -0.0126], [9.7882, 4.3774, 4.3774], [8.7671, 4.3774, 8.7673], [8.7606, 8.7399, 0.0149], [8.7671, 8.7673, 4.3773], [8.7606, 8.7399, 8.7398], [0.0303, 2.1515, 2.1514], [2.1791, 2.1514, -0.0374], [2.1791, -0.0374, 2.1513], [0.0304, 2.1515, 6.6033], [2.1634, 2.1561, 4.3773], [2.1792, -0.0374, 6.6033], [-0.006, 2.161, 10.9435], [2.1792, 2.1514, 8.7921], [2.1784, -0.0295, 10.9435], [0.0303, 6.6033, 2.1514], [2.1791, 6.6035, -0.0375], [2.1634, 4.3774, 2.156], [0.0303, 6.6034, 6.6033], [2.1634, 6.5987, 4.3773], [2.1634, 4.3774, 6.5987], [-0.006, 6.5938, 10.9435], [2.1792, 6.6034, 8.7922], [2.1816, 4.3774, 10.9435], [-0.006, 10.9436, 2.1609], [2.1784, 10.9436, -0.0296], [2.1791, 8.7922, 2.1513], [-0.006, 10.9436, 6.5937], [2.1816, 10.9436, 4.3774], [2.1791, 8.7922, 6.6034], [-0.0324, 10.9436, 10.9435], [2.1784, 10.9436, 8.7843], [2.1784, 8.7843, 10.9435], [4.3377, 2.1141, 2.114], [6.5806, 2.156, -0.0353], [6.5806, -0.0352, 2.1559], [4.3377, 2.1141, 6.6406], [6.4353, 1.8924, 4.3774], [6.5806, -0.0352, 6.5987], [4.3669, 2.163, 10.9435], [6.5806, 2.156, 8.79], [6.5919, -0.0095, 10.9435], [4.3377, 6.6407, 2.114], [6.5806, 6.5988, -0.0353], [6.4352, 4.3774, 1.8923], [4.3377, 6.6407, 6.6407], [6.4351, 6.8624, 4.3774], [6.4352, 4.3774, 6.8623], [4.3669, 6.5919, 10.9435], [6.5806, 6.5988, 8.7899], [6.5453, 4.3774, 10.9435], [4.3669, 10.9436, 2.1629], [6.5919, 10.9436, -0.0095], [6.5806, 8.79, 2.156], [4.3669, 10.9436, 6.5918], [6.5453, 10.9436, 4.3773], [6.5806, 8.79, 6.5987], [4.3978, 10.9436, 10.9435], [6.5919, 10.9436, 8.7642], [6.5919, 8.7643, 10.9435], [8.7521, 2.3282, 2.3281], [10.9335, 2.1738, -0.0116], [10.9335, -0.0115, 2.1737], [8.7521, 2.3282, 6.4265], [11.0943, 1.9846, 4.3774], [10.9336, -0.0115, 6.581], [8.766, 2.1926, 10.9435], [10.9336, 2.1738, 8.7662], [10.9221, -0.0024, 10.9435], [8.7521, 6.4267, 2.3281], [10.9335, 6.5811, -0.0116], [11.0943, 4.3774, 1.9845], [8.7521, 6.4266, 6.4266], [11.0943, 6.7702, 4.3774], [11.0943, 4.3774, 6.7702], [8.766, 6.5623, 10.9435], [10.9335, 6.581, 8.7662], [10.9601, 4.3774, 10.9435], [8.766, 10.9436, 2.1925], [10.9221, 10.9436, -0.0024], [10.9335, 8.7663, 2.1737], [8.766, 10.9436, 6.5622], [10.9601, 10.9436, 4.3773], [10.9336, 8.7663, 6.581], [8.7626, 10.9435, 10.9435], [10.9221, 10.9436, 8.7571], [10.9221, 8.7572, 10.9435], [4.4699, 4.3774, 4.3774]]}}], "run_times": ["r²SCAN relaxation of the crystal, and its stresses in each functional, in our DFT code (4 atoms): 29 s on 16 vCPUs (AMD EPYC).", "r²SCAN relaxation in our DFT code, 8 runs (107 to 109 atoms): 23 to 441 s each on 16 vCPUs (AMD EPYC).", "r²SCAN single point, with a search for lower electronic states, in our DFT code (108 atoms): 267 s on 16 vCPUs (AMD EPYC).", "PBEsol single point, with a search for lower electronic states, in our DFT code (108 atoms): 132 s on 16 vCPUs (AMD EPYC).", "RPBE single point, with a search for lower electronic states, in our DFT code (108 atoms): 151 s on 16 vCPUs (AMD EPYC).", "r²SCAN vibrations in our DFT code, 8 runs (107 to 109 atoms): 10 to 126 s each on one H200.", "search for forms on a learned potential, 6 runs (107 to 109 atoms): 27 to 178 s each on 16 vCPUs (AMD EPYC).", "r²SCAN single points on proposed structures in our DFT code, 6 runs (107 to 109 atoms): 51 to 111 s each on 16 vCPUs (AMD EPYC, Intel Xeon).", "r²SCAN single point, with a search for lower electronic states, in our DFT code, 6 runs (107 to 109 atoms): 17 to 27 s each on one H200.", "PBEsol single point, with a search for lower electronic states, in our DFT code, 6 runs (107 to 109 atoms): 12 to 28 s each on one H200.", "RPBE single point, with a search for lower electronic states, in our DFT code, 6 runs (107 to 109 atoms): 13 to 25 s each on one H200."]}